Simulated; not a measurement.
{"material": "P3₂21 SiO₂(01-11) on P6₃/mmc BN(0001)", "family": "junctions of semiconductors and insulators", "design": {"substrate": "BN", "film": "SiO2", "fit": 1}, "method": "One abrupt interface between two stoichiometric slabs in vacuum, at 0 K, with the film strained to the substrate. Indices are on the axes of each space group's standard setting. Each crystal was relaxed beforehand in r²SCAN+rVV10 in VASP. The learned potential PET-MAD ranked its faces and endings, and with D3 chose the arrangement, and but for magnetic metals and some other magnets set the film's thinning and inner displacements and each slab's far face, which DFT holds as they are. r²SCAN+rVV10 in our DFT code (PAW, 480 eV, dipole correction) relaxed up to 6 Å on each side of the interface, and the same atoms of each slab alone, for up to three pairs of endings. The values are those of the pair with the highest work of separation less the cost of its two cuts, which is the potential's less what the bare slabs gain in DFT. That pair's bare film is then compared, by its shape, with a table, made once beforehand, of the substrates that this library's calculations relaxed for the same cut of its face. Here the most like of them lies clearly above the lowest in a cell that tiles this one, of those with no more paired anions. So the film is also started from that lowest slab, strained to fit, and relaxed and run in the same way as the search's. It ends 0.63 J/m² lower, so the work of separation, the film's bare levels and the dipole are that film's. The field that carries the film's band edges to the interface in the joined cell is still fitted with the search's own film. Band edges are those of the unstrained bulk crystals in HSE06, plus any spin–orbit shift, lined up by the atoms' potentials in each slab's middle, and followed to the interface along any field there.", "check_against_measurements": {"summary": "The valence offsets were compared with published measurements on 103 pairs, whatever face was measured, and the conduction offsets on 40, many of them derived from measured gaps. They were 0.91 and 0.93 eV off (root mean square). Half of the valence offsets were within 0.38 eV, but 19 missed by over 1 eV, and the worst by 3.9 eV. Sorted afterwards, those with a face that is said to be made neutral by a partly filled plane, or with a warning of a field, did no better than predicting no change, and those with a gap of over 6 eV were about 1.2 eV off. The work and the dipole are unchecked. About a fifth of the library was added after this comparison: most of its magnets, ordered alloys and semimetals, every crystal of over 24 atoms, and those with Pr, Nd or a noble gas.", "properties": {"valence offset": {"bar": "missed, with a mean error in a change of 0.92 eV, against a bar of 0.35 and 1.76 for predicting no change", "least_change_taken_as_resolved": "0.95 eV"}, "conduction offset": {"bar": "missed, with a mean error in a change of 0.70 eV, against a bar of 0.35 and 1.42 for predicting no change", "least_change_taken_as_resolved": "0.95 eV"}}}, "warnings": ["Nothing tests how far the two crystals would react in time, or whether this interface could be grown. Other faces, endings or oxygen contents can give very different values."], "caution": "Some of these results are doubtful; see the notes after them.", "substrate": {"formula": "BN", "space_group": "P6_3/mmc", "lattice_lengths_A": [2.502, 2.502, 6.471], "face": "(0001)", "cells_in_the_ending": 1, "outer_planes_before_relaxing": "BN, BN at 3.2 Å", "on_the_relaxed_bare_face": "each element's outermost atom lies at a depth of 0.0 Å for B and 0.0 Å for N", "hse06_gap_eV": 5.5, "r2scan_rvv10_gap_without_spin_orbit_coupling_eV": 4.72, "spin_orbit_coupling_included": false, "bare_ionisation_energy_eV": 6.57, "bare_electron_affinity_eV": 1.07}, "film": {"formula": "SiO2", "space_group": "P3_221", "lattice_lengths_A": [4.874, 4.874, 5.383], "face": "(01-11)", "cells_in_the_ending": 1, "outer_planes_before_relaxing": "O, SiO at 0.9 Å, SiO₂ at 1.3 Å, SiO at 1.7 Å", "on_the_relaxed_bare_face": "each element's outermost atom lies at a depth of 0.0 Å for O and 1.0 Å for Si", "note": "The lattice lengths are the unstrained crystal's, and the bare levels the strained film's.", "hse06_gap_eV": 7.86, "r2scan_rvv10_gap_without_spin_orbit_coupling_eV": 6.59, "spin_orbit_coupling_included": false, "bare_ionisation_energy_eV": 9.28, "bare_electron_affinity_eV": 1.42}, "fit": "2 cells of SiO₂(01-11) on 12 of BN(0001), with [2-1-10] along [11-20], in 65.1 Å² and 252 atoms; the film is strained by +2.7% and −5.0% in the plane and −0.3% along its normal", "values": {"valence_offset_eV": null, "conduction_offset_eV": null, "work_of_separation_J_per_m2": null, "shortest_distance_across_A": null, "interface_dipole_eV": null, "alignment": null}, "standard_errors": {}, "definitions": {"valence_offset_eV": "The film's valence edge less the substrate's.", "conduction_offset_eV": "The film's conduction edge less the substrate's.", "work_of_separation_J_per_m2": "The energy to part the interface into two relaxed slabs, with the film still strained.", "shortest_distance_across_A": "The shortest distance between an atom of the substrate and one of the film.", "interface_dipole_eV": "How far joining raises the film's levels against the substrate's, from where a common vacuum level puts them."}, "search": ["BN ends, before relaxing and in one cell of its face, in BN, BN at 3.2 Å", "SiO₂ ends, before relaxing and in one cell of its face, in O, SiO at 0.9 Å, SiO₂ at 1.3 Å, SiO at 1.7 Å", "SiO₂ is chiral, and the search may have laid it in either hand"], "other_endings": [], "bonding": null, "structure": {"cell_A": [[-5.005, 0.0, 0.0], [0.0, -13.002, 0.0], [0.0, 0.0, 50.4]], "symbols": "B N B N B N B N B N B N B N B N B N B N B N B N B N B N B N B N B N B N B N B N B N B N B N B N B N B N B N B N B N B N B N B N B N B N B N B N B N B N B N B N B N B N B N B N B N B N B N B N B N B N B N B N B N B N B N B N B N B N B N B N B N B N B N B N B N B N B N B N B N B N B N B N O Si O O Si O O Si O O Si O O Si O O Si O O Si O O Si O O Si O O Si O O Si O O Si O O Si O O Si O O Si O O Si O O Si O O Si O O Si O O Si O O Si O O Si O O Si O O Si O O Si O O Si O O Si O O Si O O Si O O Si O O Si O O Si O O Si O O Si O O Si O O Si O", "substrate_atoms": 144, "positions_from_the_learned_potential_A": [[-3.74, -9.39, 6.58], [-2.49, -10.11, 6.58], [-2.51, -10.12, 9.9], [-3.76, -9.4, 9.9], [-3.75, -9.39, 13.27], [-2.5, -10.11, 13.27], [-2.5, -10.11, 16.5], [-3.75, -9.39, 16.5], [-3.73, -9.37, 19.86], [-2.48, -10.1, 19.85], [-2.46, -10.02, 23.1], [-3.72, -9.27, 23.14], [-1.23, -9.39, 6.58], [-4.99, -10.11, 6.58], [-0.01, -10.12, 9.9], [-1.26, -9.4, 9.9], [-1.25, -9.39, 13.27], [-0.0, -10.11, 13.27], [-0.0, -10.11, 16.5], [-1.25, -9.39, 16.5], [-1.23, -9.37, 19.86], [-4.98, -10.1, 19.85], [-4.99, -10.0, 23.06], [-1.23, -9.29, 23.05], [-2.49, -7.22, 6.58], [-1.23, -7.95, 6.58], [-1.26, -7.96, 9.9], [-2.51, -7.23, 9.9], [-2.5, -7.22, 13.27], [-1.25, -7.95, 13.27], [-1.25, -7.95, 16.5], [-2.5, -7.22, 16.5], [-2.48, -7.21, 19.85], [-1.23, -7.93, 19.85], [-1.13, -7.98, 23.86], [-2.52, -7.08, 23.91], [-3.74, -5.06, 6.58], [-2.49, -5.78, 6.58], [-2.51, -5.79, 9.9], [-3.76, -5.07, 9.9], [-3.75, -5.06, 13.27], [-2.5, -5.78, 13.27], [-2.5, -5.78, 16.5], [-3.75, -5.06, 16.5], [-3.73, -5.04, 19.86], [-2.48, -5.76, 19.85], [-2.46, -5.66, 23.28], [-3.71, -4.98, 23.05], [-4.99, -7.22, 6.58], [-3.74, -7.95, 6.58], [-3.76, -7.96, 9.9], [-0.01, -7.23, 9.9], [-0.0, -7.22, 13.27], [-3.75, -7.95, 13.27], [-3.75, -7.95, 16.5], [-0.0, -7.22, 16.5], [-4.98, -7.21, 19.86], [-3.73, -7.93, 19.86], [-3.74, -7.85, 23.39], [-4.97, -7.13, 23.37], [-1.23, -5.06, 6.58], [-4.99, -5.78, 6.58], [-0.01, -5.79, 9.9], [-1.26, -5.07, 9.9], [-1.25, -5.06, 13.27], [-0.0, -5.78, 13.27], [-0.0, -5.78, 16.5], [-1.25, -5.06, 16.5], [-1.23, -5.04, 19.86], [-4.98, -5.76, 19.86], [-4.96, -5.71, 23.19], [-1.21, -4.99, 23.13], [-2.49, -2.89, 6.58], [-1.23, -3.61, 6.58], [-1.26, -3.62, 9.9], [-2.51, -2.9, 9.9], [-2.5, -2.89, 13.27], [-1.25, -3.61, 13.27], [-1.25, -3.61, 16.5], [-2.5, -2.89, 16.5], [-2.48, -2.87, 19.86], [-1.23, -3.59, 19.85], [-1.21, -3.52, 23.11], [-2.44, -2.8, 23.06], [-3.74, -0.72, 6.58], [-2.49, -1.44, 6.58], [-2.51, -1.45, 9.9], [-3.76, -0.73, 9.9], [-3.75, -0.72, 13.27], [-2.5, -1.44, 13.27], [-2.5, -1.44, 16.5], [-3.75, -0.72, 16.5], [-3.73, -0.71, 19.87], [-2.48, -1.43, 19.85], [-2.56, -1.47, 23.82], [-3.71, -0.62, 23.29], [-4.99, -2.89, 6.58], [-3.74, -3.61, 6.58], [-3.76, -3.62, 9.9], [-0.01, -2.9, 9.9], [-5.0, -2.89, 13.27], [-3.75, -3.61, 13.27], [-3.75, -3.61, 16.5], [-5.0, -2.89, 16.5], [-4.98, -2.87, 19.86], [-3.73, -3.59, 19.85], [-3.69, -3.51, 23.05], [-4.96, -2.79, 23.16], [-1.23, -0.72, 6.58], [-4.99, -1.44, 6.58], [-0.01, -1.45, 9.9], [-1.26, -0.73, 9.9], [-1.25, -0.72, 13.27], [-0.0, -1.44, 13.27], [-0.0, -1.44, 16.5], [-1.25, -0.72, 16.5], [-1.23, -0.71, 19.86], [-4.98, -1.43, 19.86], [-4.93, -1.36, 23.39], [-1.15, -0.59, 23.92], [-2.49, -11.56, 6.58], [-1.23, -12.28, 6.58], [-1.26, -12.29, 9.9], [-2.51, -11.57, 9.9], [-2.5, -11.56, 13.27], [-1.25, -12.28, 13.27], [-1.25, -12.28, 16.5], [-2.5, -11.56, 16.5], [-2.48, -11.54, 19.86], [-1.23, -12.26, 19.86], [-1.21, -12.16, 23.31], [-2.46, -11.48, 23.12], [-4.99, -11.56, 6.58], [-3.74, -12.28, 6.58], [-3.76, -12.29, 9.9], [-0.01, -11.57, 9.9], [-5.0, -11.56, 13.27], [-3.75, -12.28, 13.27], [-3.75, -12.28, 16.5], [-5.0, -11.56, 16.5], [-4.98, -11.54, 19.86], [-3.73, -12.26, 19.86], [-3.71, -12.21, 23.18], [-4.97, -11.47, 23.1], [-0.66, -2.68, 43.82], [-0.87, -10.98, 41.87], [-3.87, -0.69, 43.13], [-1.86, -11.98, 42.6], [-4.81, -1.99, 42.75], [-4.35, -11.33, 42.02], [-3.68, -2.95, 41.95], [-3.31, -12.56, 42.19], [-0.63, -1.46, 41.38], [-3.1, -0.04, 40.63], [-0.64, -1.91, 39.86], [-1.23, -11.24, 39.98], [-1.68, -3.14, 39.59], [-2.19, -12.57, 39.43], [-4.22, -2.29, 39.22], [-1.13, -0.65, 38.95], [-3.14, -3.44, 39.02], [-3.11, -12.22, 38.16], [-3.11, -3.78, 37.45], [-3.12, -12.52, 36.57], [-1.22, -2.28, 36.49], [-4.13, -0.75, 36.28], [-2.19, -3.51, 36.15], [-1.63, -12.78, 36.02], [-3.73, -11.25, 35.8], [-0.62, -1.01, 35.73], [-3.11, -3.25, 34.85], [-0.6, -1.3, 34.13], [-3.12, -3.55, 33.26], [-3.72, -12.81, 33.18], [-1.63, -11.28, 32.97], [-4.69, -1.04, 32.84], [-1.63, -3.8, 32.71], [-3.73, -2.28, 32.49], [-3.12, -11.53, 32.41], [-0.61, -0.77, 31.54], [-3.11, -11.83, 30.82], [-0.6, -1.08, 29.96], [-3.65, -3.88, 29.96], [-1.58, -2.33, 29.7], [-2.22, -11.6, 29.5], [-4.1, -1.36, 29.41], [-1.23, -12.83, 29.17], [-3.08, -2.6, 29.18], [-3.16, -11.38, 28.18], [-3.02, -2.94, 27.59], [-3.29, -11.54, 26.58], [-1.04, -1.36, 26.74], [-4.31, -12.69, 26.08], [-2.09, -2.54, 26.35], [-1.82, -11.89, 25.97], [-1.13, -3.76, 25.86], [-0.8, -0.12, 25.75], [-2.95, -1.89, 25.18], [-3.16, -9.18, 43.82], [-3.37, -4.48, 41.87], [-1.37, -7.19, 43.13], [-4.37, -5.48, 42.6], [-2.31, -8.49, 42.75], [-1.85, -4.83, 42.02], [-1.17, -9.45, 41.95], [-0.81, -6.06, 42.19], [-3.13, -7.96, 41.38], [-0.6, -6.54, 40.63], [-3.14, -8.41, 39.86], [-3.74, -4.74, 39.98], [-4.18, -9.64, 39.59], [-4.7, -6.06, 39.43], [-1.72, -8.79, 39.22], [-3.63, -7.15, 38.95], [-0.64, -9.94, 39.02], [-0.61, -5.72, 38.16], [-0.6, -10.28, 37.45], [-0.62, -6.02, 36.57], [-3.72, -8.78, 36.49], [-1.63, -7.25, 36.28], [-4.69, -10.01, 36.15], [-4.13, -6.28, 36.02], [-1.22, -4.75, 35.8], [-3.12, -7.51, 35.73], [-0.61, -9.75, 34.85], [-3.11, -7.8, 34.13], [-0.62, -10.05, 33.26], [-1.22, -6.3, 33.18], [-4.13, -4.78, 32.97], [-2.19, -7.54, 32.84], [-4.13, -10.3, 32.71], [-1.22, -8.78, 32.49], [-0.62, -5.03, 32.41], [-3.11, -7.27, 31.54], [-0.6, -5.33, 30.82], [-3.11, -7.6, 29.97], [-1.26, -10.36, 29.86], [-4.1, -8.86, 29.72], [-4.64, -5.08, 29.56], [-1.59, -7.82, 29.46], [-3.73, -6.36, 29.17], [-0.6, -9.07, 29.18], [-0.41, -4.74, 28.18], [-0.57, -9.31, 27.6], [-0.47, -5.03, 26.6], [-3.61, -7.85, 26.48], [-1.55, -6.21, 26.38], [-4.78, -8.96, 26.25], [-4.05, -5.4, 25.88], [-3.88, -10.24, 25.85], [-2.95, -6.62, 25.73], [-0.88, -8.46, 25.22]], "relaxed_positions_A": [[-3.74, -9.39, 6.58], [-2.49, -10.11, 6.58], [-2.51, -10.12, 9.9], [-3.76, -9.4, 9.9], [-3.75, -9.39, 13.27], [-2.5, -10.11, 13.27], [-2.5, -10.11, 16.5], [-3.75, -9.39, 16.5], [-3.73, -9.33, 19.8], [-2.48, -10.06, 19.8], [-2.46, -10.03, 23.0], [-3.72, -9.28, 23.06], [-1.23, -9.39, 6.58], [-4.99, -10.11, 6.58], [-0.01, -10.12, 9.9], [-1.26, -9.4, 9.9], [-1.25, -9.39, 13.27], [0.0, -10.11, 13.27], [0.0, -10.11, 16.5], [-1.25, -9.39, 16.5], [-1.23, -9.33, 19.81], [-4.98, -10.06, 19.8], [-4.99, -10.01, 22.95], [-1.24, -9.3, 22.97], [-2.49, -7.22, 6.58], [-1.23, -7.95, 6.58], [-1.26, -7.96, 9.9], [-2.51, -7.23, 9.9], [-2.5, -7.22, 13.27], [-1.25, -7.95, 13.27], [-1.25, -7.95, 16.5], [-2.5, -7.22, 16.5], [-2.48, -7.17, 19.79], [-1.23, -7.89, 19.79], [-1.13, -8.0, 23.78], [-2.52, -7.09, 23.83], [-3.74, -5.06, 6.58], [-2.49, -5.78, 6.58], [-2.51, -5.79, 9.9], [-3.76, -5.07, 9.9], [-3.75, -5.06, 13.27], [-2.5, -5.78, 13.27], [-2.5, -5.78, 16.5], [-3.75, -5.06, 16.5], [-3.73, -5.0, 19.8], [-2.48, -5.72, 19.8], [-2.47, -5.67, 23.19], [-3.71, -4.99, 22.95], [-4.99, -7.22, 6.58], [-3.74, -7.95, 6.58], [-3.76, -7.96, 9.9], [-0.01, -7.23, 9.9], [0.0, -7.22, 13.27], [-3.75, -7.95, 13.27], [-3.75, -7.95, 16.5], [0.0, -7.22, 16.5], [-4.99, -7.17, 19.8], [-3.73, -7.89, 19.8], [-3.75, -7.87, 23.32], [-4.97, -7.14, 23.33], [-1.23, -5.06, 6.58], [-4.99, -5.78, 6.58], [-0.01, -5.79, 9.9], [-1.26, -5.07, 9.9], [-1.25, -5.06, 13.27], [0.0, -5.78, 13.27], [0.0, -5.78, 16.5], [-1.25, -5.06, 16.5], [-1.23, -5.0, 19.79], [-4.99, -5.72, 19.8], [-4.97, -5.72, 23.11], [-1.22, -5.0, 23.04], [-2.49, -2.89, 6.58], [-1.23, -3.61, 6.58], [-1.26, -3.62, 9.9], [-2.51, -2.9, 9.9], [-2.5, -2.89, 13.27], [-1.25, -3.61, 13.27], [-1.25, -3.61, 16.5], [-2.5, -2.89, 16.5], [-2.48, -2.83, 19.8], [-1.23, -3.56, 19.8], [-1.21, -3.53, 23.01], [-2.44, -2.81, 22.98], [-3.74, -0.72, 6.58], [-2.49, -1.44, 6.58], [-2.51, -1.45, 9.9], [-3.76, -0.73, 9.9], [-3.75, -0.72, 13.27], [-2.5, -1.44, 13.27], [-2.5, -1.44, 16.5], [-3.75, -0.72, 16.5], [-3.73, -0.67, 19.8], [-2.48, -1.39, 19.79], [-2.56, -1.49, 23.74], [-3.71, -0.64, 23.22], [-4.99, -2.89, 6.58], [-3.74, -3.61, 6.58], [-3.76, -3.62, 9.9], [-0.01, -2.9, 9.9], [-5.0, -2.89, 13.27], [-3.75, -3.61, 13.27], [-3.75, -3.61, 16.5], [-5.0, -2.89, 16.5], [-4.99, -2.83, 19.8], [-3.74, -3.56, 19.8], [-3.69, -3.52, 22.95], [-4.96, -2.8, 23.07], [-1.23, -0.72, 6.58], [-4.99, -1.44, 6.58], [-0.01, -1.45, 9.9], [-1.26, -0.73, 9.9], [-1.25, -0.72, 13.27], [0.0, -1.44, 13.27], [0.0, -1.44, 16.5], [-1.25, -0.72, 16.5], [-1.23, -0.67, 19.8], [-4.99, -1.39, 19.8], [-4.92, -1.38, 23.32], [-1.14, -0.6, 23.84], [-2.49, -11.56, 6.58], [-1.23, -12.28, 6.58], [-1.26, -12.29, 9.9], [-2.51, -11.57, 9.9], [-2.5, -11.56, 13.27], [-1.25, -12.28, 13.27], [-1.25, -12.28, 16.5], [-2.5, -11.56, 16.5], [-2.48, -11.5, 19.8], [-1.23, -12.23, 19.8], [-1.2, -12.16, 23.22], [-2.46, -11.5, 23.04], [-4.99, -11.56, 6.58], [-3.74, -12.28, 6.58], [-3.76, -12.29, 9.9], [-0.01, -11.57, 9.9], [-5.0, -11.56, 13.27], [-3.75, -12.28, 13.27], [-3.75, -12.28, 16.5], [-5.0, -11.56, 16.5], [-4.99, -11.5, 19.8], [-3.73, -12.22, 19.8], [-3.71, -12.22, 23.1], [-4.97, -11.48, 23.0], [-0.66, -2.7, 43.76], [-0.87, -11.0, 41.81], [-3.87, -0.71, 43.07], [-1.86, -12.0, 42.53], [-4.81, -2.01, 42.69], [-4.35, -11.35, 41.96], [-3.67, -2.97, 41.89], [-3.31, -12.58, 42.12], [-0.63, -1.48, 41.31], [-3.1, -0.06, 40.57], [-0.64, -1.92, 39.79], [-1.23, -11.26, 39.92], [-1.68, -3.16, 39.53], [-2.19, -12.58, 39.36], [-4.22, -2.31, 39.15], [-1.13, -0.67, 38.89], [-3.14, -3.45, 38.95], [-3.11, -12.24, 38.1], [-3.1, -3.79, 37.38], [-3.12, -12.54, 36.51], [-1.22, -2.3, 36.43], [-4.12, -0.77, 36.22], [-2.19, -3.53, 36.08], [-1.62, -12.79, 35.95], [-3.72, -11.27, 35.74], [-0.62, -1.02, 35.66], [-3.11, -3.26, 34.79], [-0.6, -1.32, 34.07], [-3.12, -3.56, 33.2], [-3.72, -12.82, 33.12], [-1.62, -11.3, 32.9], [-4.69, -1.06, 32.77], [-1.62, -3.82, 32.64], [-3.72, -2.29, 32.43], [-3.12, -11.55, 32.35], [-0.6, -0.79, 31.48], [-3.1, -11.85, 30.76], [-0.6, -1.1, 29.89], [-3.65, -3.9, 29.89], [-1.59, -2.35, 29.64], [-2.23, -11.62, 29.42], [-4.1, -1.38, 29.35], [-1.24, -12.85, 29.1], [-3.08, -2.62, 29.1], [-3.18, -11.4, 28.11], [-3.01, -2.96, 27.52], [-3.29, -11.56, 26.5], [-1.04, -1.37, 26.67], [-4.32, -12.71, 26.02], [-2.08, -2.55, 26.27], [-1.82, -11.92, 25.92], [-1.13, -3.78, 25.8], [-0.81, -0.14, 25.66], [-2.95, -1.91, 25.11], [-3.16, -9.2, 43.76], [-3.37, -4.5, 41.81], [-1.37, -7.21, 43.07], [-4.36, -5.5, 42.53], [-2.31, -8.51, 42.69], [-1.85, -4.85, 41.96], [-1.17, -9.47, 41.89], [-0.81, -6.08, 42.12], [-3.13, -7.98, 41.31], [-0.6, -6.56, 40.57], [-3.14, -8.43, 39.79], [-3.73, -4.76, 39.92], [-4.18, -9.66, 39.53], [-4.69, -6.08, 39.36], [-1.71, -8.81, 39.15], [-3.63, -7.17, 38.89], [-0.64, -9.96, 38.95], [-0.6, -5.74, 38.1], [-0.6, -10.3, 37.38], [-0.62, -6.04, 36.51], [-3.72, -8.8, 36.43], [-1.62, -7.27, 36.22], [-4.69, -10.03, 36.08], [-4.13, -6.29, 35.95], [-1.22, -4.77, 35.74], [-3.12, -7.52, 35.66], [-0.6, -9.77, 34.79], [-3.1, -7.82, 34.07], [-0.62, -10.06, 33.2], [-1.22, -6.32, 33.12], [-4.12, -4.8, 32.9], [-2.19, -7.56, 32.77], [-4.13, -10.32, 32.64], [-1.22, -8.8, 32.43], [-0.62, -5.05, 32.35], [-3.11, -7.29, 31.48], [-0.6, -5.34, 30.76], [-3.1, -7.62, 29.9], [-1.27, -10.37, 29.78], [-4.09, -8.88, 29.66], [-4.64, -5.1, 29.48], [-1.59, -7.84, 29.4], [-3.73, -6.38, 29.11], [-0.6, -9.09, 29.1], [-0.42, -4.77, 28.11], [-0.56, -9.32, 27.52], [-0.48, -5.06, 26.52], [-3.63, -7.86, 26.4], [-1.56, -6.23, 26.3], [-4.79, -8.97, 26.16], [-4.05, -5.42, 25.81], [-3.88, -10.25, 25.78], [-2.96, -6.64, 25.63], [-0.91, -8.49, 25.15]], "largest_force_eV_per_A": 0.158}, "notes_on_the_results": {"warnings": ["Alone, the slab of SiO₂ has states deep in its gap, as a face that isn't fully reconstructed does. Its bare levels, the dipole and the work may therefore be far from a real surface's, and so may the line-up where the crystals hardly bond.", "Alone, the slab of SiO₂ has rearranged, moving an atom of O by 1.9 Å. Its bare levels are that slab's, and the work is measured against it.", "The joined cell is the search's own, and wasn't started again from the lower bare film, so it may not be the lowest. A lower one would have a higher work, and could have another line-up and dipole.", "The comparison with measurements had each search's own bare slabs and joined cell, so it doesn't test a work that is found this way."], "why_null": "Values of valence_offset_eV, conduction_offset_eV, work_of_separation_J_per_m2, interface_dipole_eV, alignment, shortest_distance_across_A and bonding that aren't known to be sound are left out."}, "run_times": ["structure search with the learned potential PET-MAD and D3 (252 atoms): 1,156 s on 16 vCPUs (AMD EPYC).", "r²SCAN+rVV10 potentials and edges of a bulk crystal in our DFT code, 2 runs (4 to 9 atoms): 3 to 8 s each on 16 vCPUs (AMD EPYC).", "HSE06 band edges of a bulk crystal in our DFT code, 2 runs (4 to 9 atoms): 4 to 16 s each on 16 vCPUs (AMD EPYC).", "r²SCAN+rVV10 relaxation of a slab in our DFT code, 3 runs (108 to 252 atoms): 75 to 894 s each on 16 vCPUs (AMD EPYC).", "r²SCAN+rVV10 single point of a slab in our DFT code, 3 runs (108 to 252 atoms): 29 to 309 s each on 16 vCPUs (AMD EPYC, Intel Xeon).", "r²SCAN+rVV10 relaxation of the film that starts from the table's slab in our DFT code (108 atoms): 104 s on 16 vCPUs (Intel Xeon).", "r²SCAN+rVV10 single point of the film that starts from the table's slab in our DFT code (108 atoms): 36 s on 16 vCPUs (Intel Xeon).", "HSE06 band edges of BN, at listed points and over the zone, in our DFT code (4 atoms): 6 s on 16 vCPUs (AMD EPYC).", "HSE06 band edges of SiO₂, at listed points and over the zone, in our DFT code (9 atoms): 8 s on 16 vCPUs (AMD EPYC)."]}